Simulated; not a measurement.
{"formula": "NbTe2", "space_group": "P6_3/mmc", "property": "magnetic ordering temperature, exchange couplings and magnons", "method": {"name": "r²SCAN linear response, with a classical Monte Carlo", "program": "The DFT code and UppASD 6.0.2"}, "notes": ["The spins are turned slightly, with all the electrons free to relax, and the energy is mapped on E = −Σ J e·e over pairs of unit vectors, so a positive J favours parallel spins.", "The Curie–Weiss temperature is much rougher than an ordering temperature, and can have the wrong sign where couplings compete.", "A coupling's neighbours are the number of such pairs that an atom of its first site has, on average.", "The values leave out spin–orbit coupling.", "The remaining notes are on the crystal's structure and ground state.", "r²SCAN+rVV10 can give a metal moments that are too large, or that the real one lacks, and can choose the wrong order."], "caution": "Some of these results are doubtful; see the notes after them.", "values": {"neel_temperature_K": 100, "mean_field_temperature_K": 383, "curie_weiss_temperature_K": 374, "model_keeps_the_order": true, "magnon_bandwidth_meV": 515, "mean_spins_with_what_they_induce_μB": {"Nb": 0.83}, "chief_couplings": [{"pair": "Nb–Nb", "distance_Å": 3.71, "neighbours": 6, "spins": "parallel", "J_meV": 26.4}, {"pair": "Nb–Nb", "distance_Å": 6.43, "neighbours": 6, "spins": "parallel", "J_meV": -9.3}, {"pair": "Nb–Nb", "distance_Å": 7.42, "neighbours": 6, "spins": "parallel", "J_meV": -2.4}, {"pair": "Nb–Nb", "distance_Å": 7.84, "neighbours": 12, "spins": "opposed", "J_meV": -0.18}, {"pair": "Nb–Nb", "distance_Å": 11.14, "neighbours": 6, "spins": "parallel", "J_meV": 2.2}]}, "structure": {"cell": {"a": 3.712, "c": 13.801}, "sites": [["Nb", "2b", 0, 0, 0.25], ["Te", "4f", "1/3", "2/3", 0.1185]], "relaxed_in": "r²SCAN+rVV10", "starting_structure": "a guess, made by putting other elements into a known structure and scaling its cell"}, "ground_state": {"method": "r²SCAN+rVV10", "program": "dft", "energy_above_hull_meV_per_atom": 0, "magnetic_order": "antiferromagnetic", "kind_of_order_is_decided_in_this_method": false}, "notes_on_the_results": {"notes": ["In this calculation it is a metal.", "All of one atom's couplings add up to: Nb +98.9 meV. In such a sum each counts as positive where it favours this order. The model fades them out between 12 and 24 Å, and each sum is of the faded ones, though the chief couplings are given whole. In the model, parallel spins lie 1.1 meV per spin above this order, with the structure held.", "In the model this order is stable against every small turn, so no spiral, canting or other order lies lower.", "In one direction its order has next to no stiffness, since its layers or chains are hardly coupled or since couplings cancel, and a lone layer or chain of such spins never quite orders. So the Monte Carlo's figure is only an estimate: the temperature at which the order spreads across the finite sample that was simulated, or across one of its layers. Whether and where the real crystal orders would depend on its anisotropy and on quantum fluctuations, which are left out. Couplings that oppose this order cancel 45% of those that favour it. The Monte Carlo's figure is sensitive to errors in that share.", "The magnons are from linear spin-wave theory without anisotropy, and long waves travel at 5.1 km/s in the fastest direction. The long waves' speed in the slowest direction couldn't be settled. But the long waves depend too much on distant couplings for that to be given as a value. The higher magnons would be broadened by the electrons' spin flips. The model holds these small moments at a fixed size, so its magnons may be far off.", "The response is on a k-mesh of 676 points, with a smearing of 0.1 eV.", "Moments this small change their size as they turn, which the model leaves out, so the temperatures may be wrong by a factor of two or more.", "A metal's distant couplings converge slowly. In our test on 142 metals of up to 16 atoms, by the force theorem, a k-mesh 1.5 times as fine, with the couplings faded out by 36 Å, changed the mean-field temperature by a median 1%. It changed those stiffnesses and magnon speeds that we would give as values by a median 3%, and one in ten by over 14%, and it reversed the order's stability against small turns in 9 of the metals.", "The remaining notes are on the crystal's structure and ground state.", "The magnetic order is undecided, since the lowest states are too close to rank with confidence."]}, "run_times": {"this_property": ["r²SCAN single point (6 atoms, 128 k-points, spin-polarised, light settings): 15 s on 4 vCPUs (AMD EPYC).", "r²SCAN single point with exchange couplings (6 atoms, 676 k-points, spin-polarised): 9.5 min on 8 vCPUs (Intel Xeon).", "UppASD, classical Heisenberg Monte Carlo temperature scan with the model's ground state and spin waves (2 spins and 696 couplings per cell, supercells of some thousands of spins): 8.1 min on 2 vCPUs (AMD EPYC).", "Together these used 93 vCPU-minutes."]}}